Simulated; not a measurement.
{"property": "energy of slip along a plane", "host": "InP", "host_structure": "zinc-blende", "slip": "slip by 1/2[1 -1 0] on (1 1 1), in the shuffle set", "condition": "10×10²⁰ free holes per cm³", "series": ["The slip by 1/2[1 -1 0] on (1 1 1), in the shuffle set in zinc-blende InP, by free carriers"], "definition": "It's the generalised stacking-fault energy: the excess over the perfect crystal, for each unit of area, as the crystal above a plane slips on that below. Its highest value is the unstable fault energy, and isn't a dislocation's Peierls barrier. On the straight path the atoms and the cell relax only along the normal. Its second half mirrors its first. On the free path they also relax sideways, at right angles to the vector. No atom relaxes along the vector, and the plane keeps its smallest cell, so a lower route may exist. The carriers have a uniform background of opposite charge in place of dopants, in the neutral crystal's lattice. The smearing weakens their binding, and a deep level can draw only on the carriers of this short cell.", "method": "r²SCAN, with plane waves and PAW, in a leaning periodic cell of 12 atoms with no vacuum, and one slip plane in its 20 Å. The learned potential PET-MAD mapped 165 shifts, up to 1.5 Å to either side of the straight path, in the unstrained neutral crystal. Its lowest route gave the free path's starts. The plane waves faded out smoothly about a cutoff of 360 eV, with Gaussian smearing of 0.1 eV, and energies are taken to zero width. It was relaxed on 9×9×1 (generalised) k-points, and its energy is on 20×20×2 (generalised). The DFT code's search for lower electronic states ran on each final structure, and included magnetic ones. HSE06, PBEsol and LDA repeated the highest points as single points on r²SCAN's structures, at 300, 300 and 300 eV. The structures were scaled by 0.995 for PBEsol and 0.987 for LDA, which brings the pure host to that functional's own volume. HSE06 took the coarser mesh, and its energies add r²SCAN's change from that to the finer one. There is no spin–orbit coupling, and no vibration or temperature. Neighbours are listed out to 3.12 Å, or to 1.22 times the nearest one's distance if that is more.", "known_errors": "The energy of slip hasn't been checked against measurements. Cells half as long again moved six curves' tops by 0.3% on average. A search on a wider grid, with about four times the points, found no lower unbroken path for any of 20 curves drawn at random. The effect of strain or of carriers hasn't been checked against measurements.", "geometry_r2SCAN": {"vector_in_the_printed_cells_ang": [2.088, -3.617, 0.0], "its_length_ang": 4.177, "gap_between_the_atomic_planes_ang": 2.558}, "straight_path": {"highest_energy_mJ_per_m2": {"r2SCAN": 974, "HSE06": 1014, "PBEsol": 863, "LDA": 899}, "agreement": "The methods agree on the sign. They span 151, or 16% of their mean size.", "its_share_of_the_vector": 0.5, "steepest_slope_r2SCAN_GPa": 7.88, "curve_r2SCAN": {"share_of_the_vector": [0.062, 0.125, 0.188, 0.25, 0.312, 0.375, 0.438, 0.5], "energy_mJ_per_m2": [22.0, 86.0, 194, 346, 534, 738, 906, 974], "restoring_stress_GPa": [1.62, 3.27, 4.98, 6.58, 7.72, 7.51, 4.9, 0.0], "expansion_along_the_normal_ang": [0.02, 0.0, -0.02, -0.04, -0.06, -0.07, -0.06, -0.05], "shortest_distance_across_the_plane_ang": ["In–P 2.56", "In–P 2.57", "In–P 2.60", "In–P 2.64", "In–P 2.71", "In–P 2.81", "In–P 2.95", "In–P 3.12"]}, "at_the_highest_point_r2SCAN": {"on_the_coarser_mesh_mJ_per_m2": 994, "nearest_inequivalent_atoms": [{"element": "In", "height_ang": -4.64, "neighbours_ang": "3 P at 2.554, 1 P at 2.578", "bader_charge_e": 0.97}, {"element": "P", "height_ang": -2.06, "neighbours_ang": "4 In at 2.575", "bader_charge_e": -0.88}, {"element": "In", "height_ang": -1.16, "neighbours_ang": "3 P at 2.574, 2 P at 3.118", "bader_charge_e": 1.03}, {"element": "P", "height_ang": 1.16, "neighbours_ang": "3 In at 2.608, 2 In at 3.118", "bader_charge_e": -0.99}, {"element": "In", "height_ang": 2.15, "neighbours_ang": "1 P at 2.551, 3 P at 2.608", "bader_charge_e": 0.95}, {"element": "P", "height_ang": 4.7, "neighbours_ang": "1 In at 2.551, 3 In at 2.558", "bader_charge_e": -0.92}], "cell_ang": [[4.177, 0.0, 0.0], [2.088, 3.617, 0.0], [-1.044, 1.809, 20.41]], "atoms_ang": ["P 2.088 3.617 1.310", "In 2.088 1.206 2.159", "P 2.088 1.206 4.722", "In 4.177 2.411 5.563", "P 4.177 2.411 8.141", "In 2.088 3.617 9.041", "P 3.133 1.809 11.357", "In 1.044 3.014 12.351", "P 1.044 3.014 14.902", "In 3.133 4.220 15.754", "P 3.133 4.220 18.308", "In 3.133 1.809 19.165"]}}, "free_path": {"highest_energy_mJ_per_m2": {"r2SCAN": 875, "HSE06": 923, "PBEsol": 769, "LDA": 799}, "agreement": "The methods agree on the sign. They span 154, or 18% of their mean size.", "its_share_of_the_vector": 0.5, "curve_r2SCAN": {"share_of_the_vector": [0.062, 0.125, 0.188, 0.25, 0.312, 0.375, 0.438, 0.5, 0.562, 0.625, 0.688, 0.75, 0.812, 0.875, 0.938], "energy_mJ_per_m2": [21.9, 85.5, 191, 336, 509, 686, 823, 875, 823, 686, 509, 336, 191, 85.5, 21.9], "restoring_stress_GPa": [1.61, 3.24, 4.8, 6.16, 6.88, 6.28, 3.83, 0.0, -3.84, -6.28, -6.88, -6.16, -4.8, -3.24, -1.61], "expansion_along_the_normal_ang": [0.02, 0.0, -0.02, -0.05, -0.08, -0.12, -0.13, -0.14, -0.14, -0.12, -0.08, -0.05, -0.02, 0.0, 0.02], "move_to_the_side_ang": [0.0, -0.04, -0.08, -0.15, -0.24, -0.37, -0.49, -0.56, -0.49, -0.37, -0.24, -0.15, -0.08, -0.04, 0.0], "shortest_distance_across_the_plane_ang": ["In–P 2.56", "In–P 2.57", "In–P 2.60", "In–P 2.64", "In–P 2.70", "In–P 2.79", "In–P 2.91", "In–P 3.08", "In–P 2.91", "In–P 2.79", "In–P 2.70", "In–P 2.64", "In–P 2.60", "In–P 2.57", "In–P 2.56"]}, "at_the_highest_point_r2SCAN": {"on_the_coarser_mesh_mJ_per_m2": 891, "nearest_inequivalent_atoms": [{"element": "In", "height_ang": -4.57, "neighbours_ang": "2 P at 2.555, 1 P at 2.561, 1 P at 2.570", "bader_charge_e": 0.97}, {"element": "P", "height_ang": -2.01, "neighbours_ang": "1 In at 2.536, 1 In at 2.570, 2 In at 2.593", "bader_charge_e": -0.88}, {"element": "In", "height_ang": -1.11, "neighbours_ang": "1 P at 2.536, 2 P at 2.593, 2 P at 3.076", "bader_charge_e": 1.04}, {"element": "P", "height_ang": 1.11, "neighbours_ang": "1 In at 2.563, 2 In at 2.642, 2 In at 3.076", "bader_charge_e": -1.0}, {"element": "In", "height_ang": 2.12, "neighbours_ang": "1 P at 2.549, 1 P at 2.563, 2 P at 2.642", "bader_charge_e": 0.96}, {"element": "P", "height_ang": 4.67, "neighbours_ang": "1 In at 2.549, 3 In at 2.559", "bader_charge_e": -0.92}], "cell_ang": [[4.177, 0.0, 0.0], [2.088, 3.617, 0.0], [-1.531, 1.527, 20.321]], "atoms_ang": ["P 2.103 3.626 1.353", "In 2.103 1.214 2.206", "P 2.118 1.223 4.765", "In 4.210 2.431 5.615", "P 4.081 2.356 8.180", "In 1.958 3.542 9.078", "P 2.618 1.512 11.293", "In 0.481 2.689 12.306", "P 0.582 2.748 14.852", "In 2.670 3.953 15.707", "P 2.667 3.951 18.261", "In 2.666 1.539 19.118"]}}, "perfect_crystal_r2SCAN": {"space_group": "F-43m (216)", "unstrained_cell_to_which_the_indices_refer": {"a_ang": 5.907, "b_ang": 5.907, "c_ang": 5.907, "alpha": 90.0, "beta": 90.0, "gamma": 90.0}, "bulk_modulus_at_fixed_shape_and_sites_GPa": 68, "unstrained_gap_eV": 1.03, "atoms": [{"element": "P", "neighbours_ang": "4 In at 2.558", "bader_charge_e": -0.94}, {"element": "In", "neighbours_ang": "4 P at 2.558", "bader_charge_e": 0.99}]}, "run_times": ["r²SCAN relaxation of the perfect crystal, in the DFT code (2 atoms): 7 s on 8 vCPUs (AMD EPYC).", "a search of paths of slip on the learned potential PET-MAD (8 atoms): 21 s on 16 vCPUs (AMD EPYC).", "r²SCAN single points of the perfect crystal, in the DFT code (12 atoms): 80 s on 8 vCPUs (Intel Xeon).", "r²SCAN relaxations and single points along a slip, in the DFT code, 3 runs (12 atoms): 94 to 1,539 s each on 16 vCPUs (AMD EPYC, Intel Xeon).", "HSE06 single points on r²SCAN's structures, in the DFT code (12 atoms): 189 s on 16 vCPUs (Intel Xeon 6975P-C).", "PBEsol search for the perfect crystal's volume, in the DFT code (2 atoms): 4 s on 8 vCPUs (AMD EPYC).", "PBEsol single points on r²SCAN's structures, in the DFT code (12 atoms): 95 s on 16 vCPUs (Intel Xeon 6975P-C).", "LDA search for the perfect crystal's volume, in the DFT code (2 atoms): 4 s on 8 vCPUs (AMD EPYC).", "LDA single points on r²SCAN's structures, in the DFT code (12 atoms): 84 s on 16 vCPUs (Intel Xeon 6975P-C)."]}